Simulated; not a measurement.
{"property": "local vibrational modes of a defect", "host": "zircon, ZrSiO₄", "formula": "ZrSiO4", "defect": "La on a site of Zr paired with an interstitial H", "symbol": "La_Zr–H_i", "charge": "0", "space_group_of_the_host": "I4_1/amd", "series": ["Local modes of an interstitial H paired with another defect, in zircon, ZrSiO₄", "Local modes of La_Zr–H_i in zircon, ZrSiO₄, by charge", "Local modes of La_Zr–H_i(0) across hosts"], "method": "Every value is calculated by DFT, and not measured, in the plane-wave PAW program VASP 6.6.1, and is in the meta-GGA r²SCAN unless it's under another method's name. The cell has 180 sites, on the lattice of r²SCAN in our DFT code, with one mean-value k-point, a cutoff of 500 eV and the PAW files H_GW, La_GW, O_GW_new, Si and Zr_sv_GW. Each run began with a rough one in PBEsol. The form and spin that it starts from were the lowest at this charge in HSE06, in a search of many sites, shapes and spins in our DFT code, on an earlier build, in which this charge is stable for some Fermi levels. That leaves out states whose carrier spreads into the host's bands. Such a search misses a lower form in about 4% of cases. r²SCAN relaxed that start, and moved the light atom (H#1) by ±0.02 Å along three axes. The other force constants began as the perfect supercell's in r²SCAN, with guessed springs for new bonds. Those that a local mode needs were then calculated, by further moves along it, until at least 95% of it lay along calculated moves. That analysis is by our own code. To compare methods, r²SCAN, the screened hybrid HSE06 and the GGAs PBEsol and RPBE were each set to relax the defect in a cell of 96 sites with one k-point, and to move it there along the highest of those modes, up to three (only the highest of a degenerate set), allowing for a small change in their shape. All keep that one lattice. Each method's own would change its values. A stretch's anharmonic levels solve Schrödinger's equation on r²SCAN's curve along that mode alone. That leaves out its coupling to bends, rotation and the neighbours' own motion, which matters most for H between two atoms or in a strong hydrogen bond. There is no dispersion term, spin–orbit coupling, temperature or zero-point expansion of the lattice.", "lab_check": "For modes of H, r²SCAN passed a check against 43 measured lines, mostly stretches, in Si, Ge, III–V and II–VI compounds and oxides. Taking the anharmonic fundamental where one is given, it was 3.3% off on average and 12% at worst, and its changes between defects in one host were 15% off, with the right sign in all 61 that were over 3%. Ten of those stretches have only a harmonic value, which was 5% too high on average. With the same anharmonic shifts, HSE06 was about 4% off (mostly too high), PBEsol 6% (mostly too low) and RPBE 3%. Over both H and heavier atoms, 45 isotope shifts were 4.6% off. Most of the measured lines were read in abstracts, reviews and tables, and no mode in a gap of the host's bands was among them.", "known_error": "Most defects' modes in such crystals differ by under 3% between this cell and a smaller one. But among those for which the smaller was given up, as here, they differed by up to 15%, and no cell larger than this one was tried. Harder PAW files at 950 eV changed 115 defects' modes by 0.5% on average and 7% at most. Moving every atom changed three defects' by at most 0.2%. A mode near a band's edge can count as local in one cell and not in another, and one can be missed if it's weakly localised, above all in a gap, or if it lies mostly on a displaced neighbour. Under 1,000 cm⁻¹ HSE06's values, which come from its forces, are now and then rough. ", "definitions": "A local mode here lies outside the perfect crystal's phonon bands (over 1% above their top, or in a gap and 2.5% clear of them), and has at least 30% of its kinetic energy on the light atoms and their neighbours. The defect's other atoms may have modes of their own, which are given apart, and only where they were calculated and lie over 2% above the bands. The point group is that of the atoms within about 3 Å of the defect, to 0.05 Å. Modes that it makes degenerate are given as one, at their mean, since the cell's shape and its k-points can split them, and can lower the point group too. Wavenumbers are harmonic unless they're called anharmonic, and are for each element's commonest isotope. Whether a mode shows in infrared absorption or Raman scattering isn't calculated. A light atom's force constants and own wavenumbers are with every other atom held, along its three principal axes, and aren't lines of a spectrum. Its quartiles are those of the wavenumbers among which its kinetic energy along that axis is shared once all atoms move. Inside the host's bands these are rough, since they rest mostly on the perfect crystal's force constants, and are no sharp lines. A small v is a vacancy.", "notes": ["A smaller cell, of 96 sites, was tried first and given up. A light atom's bond came out 0.8% off the search's.", "PBEsol has no value for a mode that may mix strongly with others in that method, or that it found unstable."], "structure_in_r²SCAN": {"shape": "One La lies on an 8-fold site of Zr, with 8 O at 2.30 to 2.59 Å. One H lies between the sites, with 1 O at 0.99 Å. Those two atoms are 3.01 Å apart.", "point_group": "C1", "atoms_Å": {"H#1": "0.000 0.000 0.000", "O#2": "-0.122 -0.980 -0.087", "La#3": "-1.391 -1.331 -2.316", "O#4": "-0.143 1.867 0.289", "Si#5": "-1.505 -1.298 0.850"}, "largest_force_left_eV/Å": 0.007}, "electrons_in_r²SCAN": {"net_spin_μB": 0, "least_gap_within_one_spin_at_the_k_point_eV": 5.16, "energies_of_other_net_spins_above_it_unrelaxed_with_96_sites_and_one_k_point_eV": {"2 μB": 5.25}}, "top_of_the_host's_phonon_bands_in_r²SCAN": "1104 cm⁻¹, from the force constants of a perfect cell of 180 sites. Those lack the long-range field of the longest longitudinal optical waves, which may lie higher, or in a gap. Without that field a gap among the optical bands can also close, and a mode in it then isn't listed.", "local_modes": [{"r²SCAN_wavenumber_cm⁻¹": 3265, "degeneracy": 1, "lies": "196% above the host's phonon bands", "motion": "It mainly stretches O#2–H#1.", "shares_of_its_kinetic_energy": {"H#1": 0.94, "O#2": 0.06}, "moves_for_a_longest_of_1": {"H#1": "0.16 0.98 0.08", "O#2": "-0.01 -0.06 0.00"}, "changes_of_bonds_with_those_moves": {"H#1–O#2": 1.06}, "direction_of_H#1's_move": "86° from the c axis", "isotopes_in_r²SCAN": [{"change": "D in place of H at H#1", "wavenumber_cm⁻¹": 2378, "shift_cm⁻¹": -887.3, "ratio_of_H's_to_D's": 1.373}, {"change": "¹⁸O in place of ¹⁶O at O#2", "wavenumber_cm⁻¹": 3255, "shift_cm⁻¹": -10.6}], "anharmonic_in_r²SCAN": {"fundamental_cm⁻¹": "not given, as the stretch pulls on the neighbours too hard for one coordinate to describe it, which makes its harmonic value rough too", "change_in_O#2–H#1_in_Å_and_energy_in_eV": ["-0.265 2.853", "-0.133 0.471", "0.000 0.000", "0.133 0.230", "0.265 0.651", "0.398 1.029", "0.531 1.275", "0.663 1.375"]}, "by_method_with_96_sites_and_one_k_point_cm⁻¹": {"r²SCAN": 3157, "HSE06": 3264, "PBEsol": 2774, "RPBE": 2956}, "methods'_range_as_%_of_their_mean": 16.2}, {"r²SCAN_wavenumber_cm⁻¹": 1241, "degeneracy": 1, "lies": "12% above the host's phonon bands", "motion": "H#1 moves across its bond to O#2: a bend, or wag.", "shares_of_its_kinetic_energy": {"H#1": 0.9, "O#2": 0.05, "Si#5": 0.02}, "moves_for_a_longest_of_1": {"H#1": "-0.89 0.09 0.46", "O#2": "0.04 -0.03 -0.03"}, "direction_of_H#1's_move": "63° from the c axis", "isotopes_in_r²SCAN": [{"change": "D in place of H at H#1", "no_value": "It then mixes with other modes, or no longer counts as local."}, {"change": "¹⁸O in place of ¹⁶O at O#2", "wavenumber_cm⁻¹": 1237, "shift_cm⁻¹": -3.3}], "by_method_with_96_sites_and_one_k_point_cm⁻¹": {"r²SCAN": 1266, "HSE06": 1268, "PBEsol": 1247, "RPBE": 1247}, "methods'_range_as_%_of_their_mean": 1.7}, {"r²SCAN_wavenumber_cm⁻¹": 770, "degeneracy": 1, "lies": "in the gap between the host's phonon bands, from 676 to 869 cm⁻¹", "motion": "It's mostly a motion of other atoms, with under a tenth of its kinetic energy on H#1.", "shares_of_its_kinetic_energy": {"O#2": 0.54, "Si#5": 0.29, "H#1": 0.09}, "moves_for_a_longest_of_1": {"H#1": "-0.78 0.03 -0.63", "O#2": "-0.49 -0.12 0.35", "Si#5": "0.27 0.02 -0.20"}, "isotopes_in_r²SCAN": [{"change": "D in place of H at H#1", "wavenumber_cm⁻¹": 755, "shift_cm⁻¹": -15.0, "ratio_of_H's_to_D's": 1.02}], "by_method_with_96_sites_and_one_k_point_cm⁻¹": {"r²SCAN": 790, "HSE06": 784, "RPBE": 788}, "methods'_range_as_%_of_their_mean": 0.8}, {"r²SCAN_wavenumber_cm⁻¹": 735, "degeneracy": 1, "lies": "in the gap between the host's phonon bands, from 676 to 869 cm⁻¹", "motion": "H#1 moves across its bond to O#2: a bend, or wag.", "shares_of_its_kinetic_energy": {"H#1": 0.7, "O#2": 0.11, "Si#5": 0.04}, "moves_for_a_longest_of_1": {"H#1": "0.43 -0.17 0.89", "O#2": "-0.09 -0.03 -0.04"}, "direction_of_H#1's_move": "27° from the c axis", "isotopes_in_r²SCAN": [{"change": "D in place of H at H#1", "no_value": "It then mixes with other modes, or no longer counts as local."}, {"change": "¹⁸O in place of ¹⁶O at O#2", "wavenumber_cm⁻¹": 729, "shift_cm⁻¹": -5.9}]}], "light_atoms_in_r²SCAN": [{"atom": "H#1", "neighbours_Å": {"O#2": 0.991}, "nearest_N_O_or_F_that_it_faces": "O#4, at 1.89 Å from it and 2.87 Å from O#2, with an angle of 168° at the H", "principal_axes": [{"axis": "-0.16 -0.98 -0.07", "force_constant_eV/Å²": 37.2, "own_wavenumber_cm⁻¹": 3168, "quartiles_cm⁻¹": [3270, 3270, 3270]}, {"axis": "-0.89 0.11 0.45", "force_constant_eV/Å²": 5.34, "own_wavenumber_cm⁻¹": 1200, "quartiles_cm⁻¹": [1240, 1240, 1240]}, {"axis": "0.43 -0.14 0.89", "force_constant_eV/Å²": 1.84, "own_wavenumber_cm⁻¹": 704, "quartiles_cm⁻¹": [730, 730, 730]}], "harmonic_zero_point_energy_saved_by_D_meV": 90}], "bonds_by_method_with_96_sites_and_one_k_point_Å": {"H#1–O#2": {"r²SCAN": 0.997, "HSE06": 0.991, "PBEsol": 1.027, "RPBE": 1.009}, "H#1···O#4": {"r²SCAN": 1.822, "HSE06": 1.848, "PBEsol": 1.7, "RPBE": 1.737}}, "host_crystal": {"primitive_cell_Å": ["3.3114 3.3114 2.9940", "-3.3114 -3.3114 2.9940", "3.3114 -3.3114 -2.9940"], "supercell_matrices": {"180 sites": [[-3, -2, -2], [2, 0, -1], [0, -1, 2]], "96 sites": [[2, 0, 0], [0, 2, 0], [0, 0, 2]]}}, "run_times": ["r²SCAN relaxation, force constants and local modes, in VASP, in the small cell (97 atoms): 5,587 s on 16 vCPUs (AMD EPYC).", "r²SCAN relaxation, force constants and local modes, in VASP, in the main cell (181 atoms): 14,255 s on 16 vCPUs (Intel Xeon).", "r²SCAN relaxation and displacements, in VASP, in the small cell (97 atoms): 1,669 s on 16 vCPUs (AMD EPYC).", "HSE06 relaxation and displacements, in VASP, in the small cell (97 atoms): 6,927 s on 32 vCPUs (AMD EPYC).", "PBEsol relaxation and displacements, in VASP, in the small cell (97 atoms): 673 s on 16 vCPUs (Intel Xeon).", "RPBE relaxation and displacements, in VASP, in the small cell (97 atoms): 886 s on 16 vCPUs (Intel Xeon).", "r²SCAN single point at another spin, in VASP, in the small cell (97 atoms): 599 s on 16 vCPUs (AMD EPYC)."]}